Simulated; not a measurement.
{"formula": "PtAu2Ga6", "space_group": "Immm", "property": "plasma frequency and Fermi velocity", "method": {"name": "r²SCAN", "program": "The DFT code and BoltzTraP2 26.3.1", "known_error": "In our tests on 28 metals, its plasma frequencies missed the measured ones by 13% in the median and were mostly too high, most of all in the magnets Fe and FeSn, at 1.7 and 2.6 times the measured."}, "notes": ["BoltzTraP2 interpolated the bands from 4232 irreducible k-points. The sums over the Fermi surface are at 300 K, without spin–orbit coupling. The plasma frequency is Drude's, unscreened. All electrons are taken to have one mean free path λ, which isn't calculated. Correlations that make electrons heavier are left out."], "structure": {"cell": {"a": 4.266, "b": 6.052, "c": 12.805}, "sites": [["Pt", "2a", 0, 0, 0], ["Au", "4i", 0, 0, 0.3337], ["Ga", "4h", 0, 0.2603, 0.5], ["Ga", "8l", 0, 0.245, 0.1629]], "relaxed_in": "r²SCAN", "starting_structure": "a guess, made by putting other elements into another crystal's structure, and relaxing or resizing it with learned potentials"}, "values": {"plasma_frequency_eV": 7.23, "rms_fermi_velocity_1e5_m_per_s": 9.65, "resistivity_times_mean_free_path_1e-16_ohm_m2": 10.4, "lowest_plasma_frequency_eV": 7.06, "highest_plasma_frequency_eV": 7.42, "resistivity_times_mean_free_path_along_best_axis_1e-16_ohm_m2": 9.87, "resistivity_times_mean_free_path_along_worst_axis_1e-16_ohm_m2": 10.9}, "ground_state": {"method": "r²SCAN", "program": "dft", "energy_above_hull_meV_per_atom": 0, "magnetic_order": "none"}, "notes_on_the_results": {"notes": ["The plasma frequency is 7.42 eV along a, 7.19 along c and 7.06 along b, with a root mean square of 7.23. On their own k-mesh, these sums have 0.39 states per eV and atom at the Fermi level.", "The resistivity times λ is 9.87 × 10⁻¹⁶ Ω m² along a, 10.5 along c and 10.9 along b, with a harmonic mean of 10.4."]}, "run_times": {"this_property": ["r²SCAN single point with band energies (9 atoms, 243 k-points, bands at 93 k-points): 29 s on 4 vCPUs (AMD EPYC).", "r²SCAN single point with band energies, 10 runs (9 atoms, 243 k-points): from 8 s (bands at 320 k-points) to 34 s (bands at 1,411 k-points) on 16 vCPUs (AMD EPYC), summing to 3.4 min.", "BoltzTraP2, band interpolation and Boltzmann transport, 4 runs (9 atoms, 6 bands): from 13 s (560 irreducible k-points) to 25 s (1,455 irreducible k-points) on 4 vCPUs (AMD EPYC), summing to 68 s.", "BoltzTraP2, band interpolation and Boltzmann transport (9 atoms, 6 bands, 4,232 irreducible k-points): 61 s on 32 vCPUs (Intel Xeon).", "Together these used 93 vCPU-minutes."]}}